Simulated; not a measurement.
{"series": "Reactions with Cl in the gas: abstraction, at a precursor's H", "what_changes": "the precursor, which may be a fragment of one or the product of its earlier exchanges, and may never have been made", "about": "These values are gathered from the members' own records, and the series may have further members that aren't given here. A pair of members is compared in the methods that have both. The methods disagree on it if two put it in opposite orders, each by more than any stated margin, and it's otherwise too close to tell if one is within that margin. Signs are counted likewise. A percentage is null where the mean size is within the margin. Agreement between methods doesn't show that they're right.", "quantities": [{"quantity": "the reaction's enthalpy at 298 K, in kJ/mol", "methods_and_checks": ["Single points in def2-TZVPD in PySCF, on ωB97X-D3(BJ) structures (or in a few cases ωB97X-V's) that the learned potential OrbMol-v2 proposed, with harmonic thermal terms. Each is one reaction of free molecules in the gas, which was listed by rule, and the pair may react faster in another way. Against measurements on small molecules, ωB97M-V missed three of our five marks. Its reaction enthalpies are off by 7 kJ/mol on average (8%) in 27 cases with no transition metal, which passed, and by 20 (24%) in 14 with one, which missed. Its 16 rates of abstraction are off threefold on average, which passed. Its 12 other rates are off twentyfold, and their changes between like cases by 106%, which missed. The worst are its only two of transition metals: Ti(NMe2)4 with NH3 is ten million times too slow, for no known reason, and Fe(CO)4 with H2, which changes spin, 20,000 times too fast. Its 20 activation energies are off by 7 kJ/mol (42%), which missed. In that order CCSD(T), which lacks that Ti case, is off by 6%, 16%, elevenfold, eightfold and 21%. Four more cases have no calculated rate. Nearly all the rates are of silanes and germanes, and none is of Mo, W, Ru, Rh or Ir, nor of an exchange between centres, a silylation, an addition to an oxo or a transfer of O."], "members": [{"member": "AlH(CH3)2 + Cl → Al(CH3)2 + HCl", "note": "Its own record has doubts.", "ωB97M-V": -67.8, "PW6B95-D3(BJ)": -78.6, "PBE0-D3(BJ)": -86.6, "r²SCAN-D4": -87.1}, {"member": "CoH(PF3)4 + Cl → Co(PF3)4 + HCl", "note": "Its own record has doubts.", "ωB97M-V": -150.4, "PW6B95-D3(BJ)": -157.1, "PBE0-D3(BJ)": -150.2, "r²SCAN-D4": -130.3}, {"member": "GeH4 + Cl → GeH3 + HCl", "ωB97M-V": -76.5, "PW6B95-D3(BJ)": -73.9, "PBE0-D3(BJ)": -78.2, "r²SCAN-D4": -81.5}, {"member": "IrH(CO)4 + Cl → Ir(CO)4 + HCl", "note": "Its own record has doubts.", "ωB97M-V": -118.5, "PW6B95-D3(BJ)": -135.2, "PBE0-D3(BJ)": -131.6, "r²SCAN-D4": -135.1}, {"member": "IrH(PF3)4 + Cl → Ir(PF3)4 + HCl", "note": "Its own record has doubts.", "ωB97M-V": -79.6, "PW6B95-D3(BJ)": -93.2, "PBE0-D3(BJ)": -87.9, "r²SCAN-D4": -94.2}, {"member": "MoH2(EtCp)2 + Cl → MoH(EtCp)2 + HCl (EtCp is ethylcyclopentadienyl, C7H9)", "note": "Its own record has doubts.", "ωB97M-V": -155.5, "PW6B95-D3(BJ)": -150.8, "PBE0-D3(BJ)": -152.2, "r²SCAN-D4": -148.6}, {"member": "MoH2Cp2 + Cl → MoHCp2 + HCl (Cp is cyclopentadienyl, C5H5)", "ωB97M-V": -154.6, "PW6B95-D3(BJ)": -149.9, "PBE0-D3(BJ)": -151.5, "r²SCAN-D4": -147.6}, {"member": "MoHCp(CO)3 + Cl → MoCp(CO)3 + HCl (Cp is cyclopentadienyl, C5H5)", "note": "Its own record has doubts.", "ωB97M-V": -147.2, "PW6B95-D3(BJ)": -147.4, "PBE0-D3(BJ)": -144.7, "r²SCAN-D4": -147.1}, {"member": "NbH3Cp2 + Cl → NbH2Cp2 + HCl (Cp is cyclopentadienyl, C5H5)", "note": "Its own record has doubts.", "ωB97M-V": -182.4, "PW6B95-D3(BJ)": -175.3, "PBE0-D3(BJ)": -176.1, "r²SCAN-D4": -174.9}, {"member": "RhH(CO)4 + Cl → Rh(CO)4 + HCl", "note": "Its own record has doubts.", "ωB97M-V": -143.1, "PW6B95-D3(BJ)": -155.9, "PBE0-D3(BJ)": -152.1, "r²SCAN-D4": -149.5}, {"member": "RhH(PF3)4 + Cl → Rh(PF3)4 + HCl", "note": "Its own record has doubts.", "ωB97M-V": -112.7, "PW6B95-D3(BJ)": -119.7, "PBE0-D3(BJ)": -114.1, "r²SCAN-D4": -113.8}, {"member": "RuH2(PF3)4 + Cl → RuH(PF3)4 + HCl", "ωB97M-V": -106.0, "PW6B95-D3(BJ)": -117.6, "PBE0-D3(BJ)": -116.4, "r²SCAN-D4": -115.1}, {"member": "SiH(CH3)3 + Cl → Si(CH3)3 + HCl", "note": "Its own record has doubts.", "ωB97M-V": -31.5, "PW6B95-D3(BJ)": -39.9, "PBE0-D3(BJ)": -48.0, "r²SCAN-D4": -51.0}, {"member": "SiH(N(CH3)2)3 + Cl → Si(N(CH3)2)3 + HCl", "ωB97M-V": -30.3, "PW6B95-D3(BJ)": -41.9, "PBE0-D3(BJ)": -48.2, "r²SCAN-D4": -55.3}, {"member": "SiH2Cl2 + Cl → SiHCl2 + HCl", "note": "Its own record has doubts.", "ωB97M-V": -45.3, "PW6B95-D3(BJ)": -53.4, "PBE0-D3(BJ)": -59.3, "r²SCAN-D4": -63.9}, {"member": "SiH2I2 + Cl → SiHI2 + HCl", "note": "Its own record has doubts.", "ωB97M-V": -64.5, "PW6B95-D3(BJ)": -74.7, "PBE0-D3(BJ)": -78.6, "r²SCAN-D4": -83.6}, {"member": "SiH3N(CH3)2 + Cl → SiH2N(CH3)2 + HCl", "ωB97M-V": -56.4, "PW6B95-D3(BJ)": -64.5, "PBE0-D3(BJ)": -70.7, "r²SCAN-D4": -75.4}, {"member": "SiH4 + Cl → SiH3 + HCl", "ωB97M-V": -44.2, "PW6B95-D3(BJ)": -47.9, "PBE0-D3(BJ)": -56.7, "r²SCAN-D4": -61.0}, {"member": "SiHCl3 + Cl → SiCl3 + HCl", "note": "Its own record has doubts.", "ωB97M-V": -42.9, "PW6B95-D3(BJ)": -52.7, "PBE0-D3(BJ)": -57.9, "r²SCAN-D4": -63.2}, {"member": "TaH3Cp2 + Cl → TaH2Cp2 + HCl (Cp is cyclopentadienyl, C5H5)", "note": "Its own record has doubts.", "ωB97M-V": -172.2, "PW6B95-D3(BJ)": -165.6, "PBE0-D3(BJ)": -167.5, "r²SCAN-D4": -168.0}, {"member": "WH2Cp2 + Cl → WHCp2 + HCl (Cp is cyclopentadienyl, C5H5)", "note": "Its own record has doubts.", "ωB97M-V": -128.4, "PW6B95-D3(BJ)": -123.5, "PBE0-D3(BJ)": -126.7, "r²SCAN-D4": -127.1}], "agreement": {"margin": 4.0, "all methods": {"on_each_member's_sign": {"agree": 21, "disagree": 0}, "on_each_pair's_order": {"agree": 186, "disagree": 10, "too_close_to_tell": 14}}, "PW6B95-D3(BJ) against ωB97M-V": {"on_each_member's_sign": {"agree": 21, "disagree": 0}, "on_each_pair's_order": {"agree": 189, "disagree": 7, "too_close_to_tell": 14}, "mean_difference": -5.18, "mean_absolute_difference_as_percent_of_the_mean_size": 8.1, "mean_absolute_difference_in_changes_between_members_as_percent_of_their_mean_size": 14.7}, "PBE0-D3(BJ) against ωB97M-V": {"on_each_member's_sign": {"agree": 21, "disagree": 0}, "on_each_pair's_order": {"agree": 191, "disagree": 3, "too_close_to_tell": 16}, "mean_difference": -6.91, "mean_absolute_difference_as_percent_of_the_mean_size": 8.9, "mean_absolute_difference_in_changes_between_members_as_percent_of_their_mean_size": 16.8}, "r²SCAN-D4 against ωB97M-V": {"on_each_member's_sign": {"agree": 21, "disagree": 0}, "on_each_pair's_order": {"agree": 190, "disagree": 4, "too_close_to_tell": 16}, "mean_difference": -7.78, "mean_absolute_difference_as_percent_of_the_mean_size": 12.2, "mean_absolute_difference_in_changes_between_members_as_percent_of_their_mean_size": 24.2}}}, {"quantity": "the enthalpy of the fastest path's highest saddle over the free reactants at 298 K, in kJ/mol", "methods_and_checks": ["Single points in def2-TZVPD in PySCF, on ωB97X-D3(BJ) structures (or in a few cases ωB97X-V's) that the learned potential OrbMol-v2 proposed, with harmonic thermal terms. Each is one reaction of free molecules in the gas, which was listed by rule, and the pair may react faster in another way. Against measurements on small molecules, ωB97M-V missed three of our five marks. Its reaction enthalpies are off by 7 kJ/mol on average (8%) in 27 cases with no transition metal, which passed, and by 20 (24%) in 14 with one, which missed. Its 16 rates of abstraction are off threefold on average, which passed. Its 12 other rates are off twentyfold, and their changes between like cases by 106%, which missed. The worst are its only two of transition metals: Ti(NMe2)4 with NH3 is ten million times too slow, for no known reason, and Fe(CO)4 with H2, which changes spin, 20,000 times too fast. Its 20 activation energies are off by 7 kJ/mol (42%), which missed. In that order CCSD(T), which lacks that Ti case, is off by 6%, 16%, elevenfold, eightfold and 21%. Four more cases have no calculated rate. Nearly all the rates are of silanes and germanes, and none is of Mo, W, Ru, Rh or Ir, nor of an exchange between centres, a silylation, an addition to an oxo or a transfer of O."], "members": [{"member": "CoH(PF3)4 + Cl → Co(PF3)4 + HCl", "note": "Its own record has doubts.", "ωB97M-V": -87.9, "PW6B95-D3(BJ)": -101.0, "PBE0-D3(BJ)": -96.6, "r²SCAN-D4": -92.0}, {"member": "IrH(CO)4 + Cl → Ir(CO)4 + HCl", "note": "Its own record has doubts.", "ωB97M-V": -44.4, "PW6B95-D3(BJ)": -55.4, "PBE0-D3(BJ)": -57.5, "r²SCAN-D4": -67.6}, {"member": "IrH(PF3)4 + Cl → Ir(PF3)4 + HCl", "note": "Its own record has doubts.", "ωB97M-V": -37.7, "PW6B95-D3(BJ)": -52.4, "PBE0-D3(BJ)": -55.4, "r²SCAN-D4": -69.7}, {"member": "MoHCp(CO)3 + Cl → MoCp(CO)3 + HCl (Cp is cyclopentadienyl, C5H5)", "note": "Its own record has doubts.", "ωB97M-V": -82.6, "PW6B95-D3(BJ)": -95.0, "PBE0-D3(BJ)": -96.6, "r²SCAN-D4": -108.5}, {"member": "RhH(CO)4 + Cl → Rh(CO)4 + HCl", "note": "Its own record has doubts.", "ωB97M-V": -69.3, "PW6B95-D3(BJ)": -75.8, "PBE0-D3(BJ)": -72.9, "r²SCAN-D4": -77.4}, {"member": "RhH(PF3)4 + Cl → Rh(PF3)4 + HCl", "note": "Its own record has doubts.", "ωB97M-V": -57.1, "PW6B95-D3(BJ)": -71.1, "PBE0-D3(BJ)": -72.0, "r²SCAN-D4": -83.8}, {"member": "SiH(CH3)3 + Cl → Si(CH3)3 + HCl", "note": "Its own record has doubts.", "ωB97M-V": -56.8, "PW6B95-D3(BJ)": -72.0, "PBE0-D3(BJ)": -84.0, "r²SCAN-D4": -90.8}, {"member": "SiH2I2 + Cl → SiHI2 + HCl", "note": "Its own record has doubts.", "ωB97M-V": -5.4, "PW6B95-D3(BJ)": -11.6, "PBE0-D3(BJ)": -10.2, "r²SCAN-D4": -15.1}, {"member": "SiHCl3 + Cl → SiCl3 + HCl", "note": "Its own record has doubts.", "ωB97M-V": -3.5, "PW6B95-D3(BJ)": -5.4, "PBE0-D3(BJ)": -5.1, "r²SCAN-D4": -6.6}, {"member": "WH2Cp2 + Cl → WHCp2 + HCl (Cp is cyclopentadienyl, C5H5)", "note": "Its own record has doubts.", "ωB97M-V": -130.0, "PW6B95-D3(BJ)": -135.8, "PBE0-D3(BJ)": -143.2, "r²SCAN-D4": -154.1}], "agreement": {"margin": 4.0, "all methods": {"on_each_member's_sign": {"agree": 9, "disagree": 0, "too_close_to_tell": 1}, "on_each_pair's_order": {"agree": 38, "disagree": 3, "too_close_to_tell": 4}}, "PW6B95-D3(BJ) against ωB97M-V": {"on_each_member's_sign": {"agree": 9, "disagree": 0, "too_close_to_tell": 1}, "on_each_pair's_order": {"agree": 41, "disagree": 0, "too_close_to_tell": 4}, "mean_difference": -10.1, "mean_absolute_difference_as_percent_of_the_mean_size": 17.5, "mean_absolute_difference_in_changes_between_members_as_percent_of_their_mean_size": 12.0}, "PBE0-D3(BJ) against ωB97M-V": {"on_each_member's_sign": {"agree": 9, "disagree": 0, "too_close_to_tell": 1}, "on_each_pair's_order": {"agree": 39, "disagree": 1, "too_close_to_tell": 5}, "mean_difference": -11.9, "mean_absolute_difference_as_percent_of_the_mean_size": 20.7, "mean_absolute_difference_in_changes_between_members_as_percent_of_their_mean_size": 19.6}, "r²SCAN-D4 against ωB97M-V": {"on_each_member's_sign": {"agree": 9, "disagree": 0, "too_close_to_tell": 1}, "on_each_pair's_order": {"agree": 38, "disagree": 3, "too_close_to_tell": 4}, "mean_difference": -19.1, "mean_absolute_difference_as_percent_of_the_mean_size": 33.2, "mean_absolute_difference_in_changes_between_members_as_percent_of_their_mean_size": 30.6}}}]}